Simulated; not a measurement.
{"material": "P-4m2 InGaP₂(112) [zincblende (110)] on F-43m HoAuSn(110)", "family": "junctions of semiconductors and insulators", "design": {"substrate": "HoAuSn", "film": "InGaP2", "fit": 1}, "method": "One abrupt interface between two stoichiometric slabs in vacuum, at 0 K, with the film strained to the substrate. Indices are on the axes of each space group's standard setting. Each crystal was relaxed beforehand in r²SCAN+rVV10 in VASP. The learned potential PET-MAD ranked its faces and endings, and with D3 chose the arrangement, and but for magnetic metals and some other magnets set the film's thinning and inner displacements and each slab's far face, which DFT holds as they are. r²SCAN+rVV10 in our DFT code (PAW, 480 eV, dipole correction) relaxed up to 6 Å on each side of the interface, and the same atoms of each slab alone, for up to three pairs of endings. The values are those of the pair with the highest work of separation less the cost of its two cuts, which is the potential's less what the bare slabs gain in DFT. Band edges are those of the unstrained bulk crystals in HSE06, plus any spin–orbit shift from r²SCAN in VASP, lined up by the atoms' potentials in each slab's middle, and followed to the interface along any field there.", "check_against_measurements": {"summary": "The valence offsets were compared with published measurements on 103 pairs, whatever face was measured, and the conduction offsets on 40, many of them derived from measured gaps. They were 0.91 and 0.93 eV off (root mean square). Half of the valence offsets were within 0.38 eV, but 19 missed by over 1 eV, and the worst by 3.9 eV. Sorted afterwards, those with a face that is said to be made neutral by a partly filled plane, or with a warning of a field, did no better than predicting no change, and those with a gap of over 6 eV were about 1.2 eV off. The work and the dipole are unchecked. About a fifth of the library was added after this comparison: most of its magnets, ordered alloys and semimetals, every crystal of over 24 atoms, and those with Pr, Nd or a noble gas.", "properties": {"valence offset": {"bar": "missed, with a mean error in a change of 0.92 eV, against a bar of 0.35 and 1.76 for predicting no change", "least_change_taken_as_resolved": "0.95 eV"}, "conduction offset": {"bar": "missed, with a mean error in a change of 0.70 eV, against a bar of 0.35 and 1.42 for predicting no change", "least_change_taken_as_resolved": "0.95 eV"}}}, "known_limit": "Where our DFT code holds a lanthanide's 4f shell in the core, it uses pslibrary's PAW files with an added f projector. That projector was set by agreement with VASP, so a repeat in VASP isn't wholly independent.", "warnings": ["The 4f electrons of Ho are held in the core, as for a trivalent atom, by pslibrary's PAW files with an added f projector that was set by agreement with VASP.", "InGaP₂ is a small ordered cell, which stands for a crystal whose mixed atoms are usually disordered. Its gap and band edges may differ from a random one's by a few tenths of an eV.", "Nothing tests how far the two crystals would react in time, or whether this interface could be grown. Other faces, endings or oxygen contents can give very different values."], "caution": "Some of these results are doubtful; see the notes after them.", "substrate": {"formula": "HoAuSn", "space_group": "F-43m", "lattice_lengths_A": [6.638, 6.638, 6.638], "face": "(110)", "cells_in_the_ending": 1, "outer_planes_before_relaxing": "HoAuSn, HoAuSn at 2.3 Å", "on_the_relaxed_bare_face": "each element's outermost atom lies at a depth of 0.0 Å for Sn, 0.2 Å for Ho and 0.3 Å for Au", "hse06_gap_eV": 0.04, "r2scan_rvv10_gap_without_spin_orbit_coupling_eV": 0.12, "spin_orbit_coupling_included": true, "bare_ionisation_energy_eV": 3.91, "bare_electron_affinity_eV": 3.87}, "film": {"formula": "InGaP2", "space_group": "P-4m2", "lattice_lengths_A": [3.985, 3.985, 5.709], "face": "(112)", "cells_in_the_ending": 1, "outer_planes_before_relaxing": "InGaP₂, InGaP₂ at 2.1 Å", "on_the_relaxed_bare_face": "each element's outermost atom lies at a depth of 0.0 Å for P, 0.6 Å for In and 0.7 Å for Ga", "note": "The lattice lengths are the unstrained crystal's, and the bare levels the strained film's.", "hse06_gap_eV": 1.78, "r2scan_rvv10_gap_without_spin_orbit_coupling_eV": 1.39, "spin_orbit_coupling_included": true, "bare_ionisation_energy_eV": 5.61, "bare_electron_affinity_eV": 3.83}, "fit": "2 cells of InGaP₂(112) on 3 of HoAuSn(110), with [11-1] along [1-1-2], in 93.5 Å² and 178 atoms; the film is strained by +2.0% and +1.3% in the plane and −1.0% along its normal", "values": {"valence_offset_eV": -1.1, "conduction_offset_eV": 0.64, "work_of_separation_J_per_m2": 1.55, "shortest_distance_across_A": 2.55, "interface_dipole_eV": 0.6, "alignment": "straddling (type I), with the lower conduction edge in HoAuSn and the higher valence edge in HoAuSn"}, "standard_errors": {}, "definitions": {"valence_offset_eV": "The film's valence edge less the substrate's.", "conduction_offset_eV": "The film's conduction edge less the substrate's.", "work_of_separation_J_per_m2": "The energy to part the interface into two relaxed slabs, with the film still strained.", "shortest_distance_across_A": "The shortest distance between an atom of the substrate and one of the film.", "interface_dipole_eV": "How far joining raises the film's levels against the substrate's, from where a common vacuum level puts them."}, "search": ["the learned potential PET-MAD, with D3's dispersion, relaxed 32 placings, and has a work of separation of 1.47 J/m² for this one", "HoAuSn ends, before relaxing and in one cell of its face, in HoAuSn, HoAuSn at 2.3 Å", "InGaP₂ ends, before relaxing and in one cell of its face, in InGaP₂, InGaP₂ at 2.1 Å", "InGaP₂'s indices are on its ordered cell's axes, and its (112) is the (110) face of its parent zincblende", "the potential has no spin, and was given Y in place of Ho"], "other_endings": [], "bonding": "shortest distance across 2.55 Å (P–Au, the film's atom first); contacts within 1.17 times their covalent radii and 0.7 Å of both atoms' shortest: P–Au 2.1 per nm² at 2.55–2.69 Å, Ga–Au 1.1 per nm² at 2.59 Å, P–Sn 1.1 per nm² at 2.64 Å, P–Ho 4.3 per nm² at 2.73–3.02 Å, In–Au 1.1 per nm² at 2.75 Å, Ga–Sn 1.1 per nm² at 2.84 Å, In–Sn 2.1 per nm² at 2.96–3.06 Å, Ga–Ho 2.1 per nm² at 2.99–3.07 Å, In–Ho 1.1 per nm² at 3.13 Å", "structure": {"cell_A": [[4.694, 6.638, 0.0], [-9.387, 6.638, 0.0], [0.0, 0.0, 57.6]], "symbols": "Ho Au Sn Ho Au Sn Ho Au Sn Ho Au Sn Ho Au Sn Ho Au Sn Ho Au Sn Ho Au Sn Ho Au Sn Ho Au Sn Ho Au Sn Ho Au Sn Ho Au Sn Ho Au Sn Ho Au Sn Ho Au Sn Ho Au Sn Ho Au Sn Ho Au Sn Ho Au Sn Ho Au Sn Ho Au Sn Ho Au Sn Ho Au Sn Ho Au Sn Ho Au Sn Ho Au Sn Ho Au Sn Ho Au Sn Ho Au Sn P In Ga P P In Ga P P In Ga P P In Ga P P In Ga P P In Ga P P In Ga P P In Ga P P In Ga P P In Ga P P In Ga P P In Ga P P In Ga P P In Ga P P In Ga P P In Ga P P In Ga P P In Ga P P In Ga P P In Ga P P In Ga P P In Ga P", "substrate_atoms": 90, "positions_from_the_learned_potential_A": [[-2.35, 9.98, 7.14], [-4.69, 8.17, 7.12], [-2.35, 6.6, 6.94], [-4.69, 6.66, 9.46], [-7.04, 5.0, 9.5], [-4.69, 9.98, 9.47], [-2.35, 9.96, 11.86], [-4.69, 8.3, 11.86], [-2.35, 6.64, 11.86], [-4.69, 6.64, 14.2], [-7.04, 4.98, 14.2], [-4.69, 9.96, 14.2], [-2.35, 9.96, 16.55], [-4.69, 8.3, 16.55], [-2.35, 6.64, 16.55], [-4.69, 6.64, 18.9], [-2.35, 11.62, 18.9], [-4.69, 9.96, 18.9], [-2.35, 9.96, 21.25], [-4.69, 8.3, 21.25], [-2.35, 6.64, 21.25], [-4.69, 6.64, 23.59], [-7.04, 4.98, 23.59], [-4.69, 9.96, 23.59], [-2.36, 10.0, 26.03], [-4.68, 8.29, 26.0], [-2.34, 6.64, 25.94], [-4.33, 6.79, 28.56], [-6.89, 5.1, 28.32], [-4.97, 10.01, 28.38], [2.34, 3.34, 7.14], [-0.0, 1.53, 7.12], [-7.04, 6.6, 6.94], [0.0, 0.02, 9.46], [2.35, 5.0, 9.5], [-0.0, 3.35, 9.47], [2.35, 3.32, 11.86], [0.0, 1.66, 11.86], [-7.04, 6.64, 11.86], [0.0, 0.0, 14.2], [2.35, 4.98, 14.2], [0.0, 3.32, 14.2], [2.35, 3.32, 16.55], [0.0, 1.66, 16.55], [-7.04, 6.64, 16.55], [0.0, 0.0, 18.9], [2.35, 4.98, 18.9], [0.0, 3.32, 18.9], [2.35, 3.32, 21.25], [0.0, 1.66, 21.25], [-7.04, 6.64, 21.25], [0.0, 0.0, 23.59], [2.35, 4.98, 23.59], [0.0, 3.32, 23.59], [-7.04, 9.94, 25.92], [-0.0, 1.53, 26.0], [-7.0, 6.64, 26.03], [-0.09, 0.1, 28.55], [2.25, 5.02, 28.31], [0.03, 3.37, 28.07], [-2.35, 3.34, 7.14], [-0.0, 8.17, 7.12], [2.35, 6.6, 6.94], [0.0, 6.66, 9.46], [-2.35, 5.0, 9.5], [-4.69, 3.35, 9.47], [-2.35, 3.32, 11.86], [0.0, 8.3, 11.86], [2.35, 6.64, 11.86], [0.0, 6.64, 14.2], [-2.35, 4.98, 14.2], [-4.69, 3.32, 14.2], [-2.35, 3.32, 16.55], [0.0, 8.3, 16.55], [2.35, 6.64, 16.55], [-0.0, 6.64, 18.9], [-2.35, 4.98, 18.9], [-0.0, 9.96, 18.9], [-2.35, 3.32, 21.25], [0.0, 8.3, 21.25], [2.35, 6.64, 21.25], [-0.0, 6.64, 23.59], [-2.35, 4.98, 23.59], [-4.69, 3.32, 23.59], [-2.34, 3.29, 25.89], [-0.02, 8.33, 25.9], [2.31, 6.62, 25.99], [-0.11, 6.75, 28.3], [-2.27, 4.9, 28.31], [-4.6, 3.35, 28.26], [-1.06, 2.12, 50.66], [-5.36, 7.85, 50.01], [-3.05, 11.1, 49.94], [1.6, 5.51, 50.52], [-4.58, 12.13, 48.5], [0.18, 1.4, 48.53], [2.53, 4.73, 48.46], [-6.83, 8.97, 48.33], [1.3, 5.51, 46.53], [-3.3, 11.38, 46.41], [-5.68, 8.05, 46.42], [-0.91, 2.32, 46.39], [-6.91, 8.85, 44.54], [2.55, 4.76, 44.46], [0.19, 1.45, 44.46], [-4.46, 12.31, 44.38], [-1.03, 2.23, 42.55], [-5.65, 8.1, 42.48], [-3.32, 11.43, 42.47], [1.43, 5.7, 42.39], [-4.53, 12.21, 40.57], [0.24, 1.48, 40.49], [2.57, 4.81, 40.49], [-6.77, 9.04, 40.41], [1.35, 5.6, 38.58], [-3.27, 11.46, 38.5], [-5.63, 8.15, 38.5], [-0.89, 2.42, 38.42], [-6.85, 8.94, 36.6], [2.61, 4.85, 36.52], [0.25, 1.53, 36.52], [-4.4, 12.4, 36.44], [-0.91, 2.23, 34.57], [-5.58, 8.22, 34.54], [-3.26, 11.5, 34.54], [1.44, 5.83, 34.47], [-4.52, 12.22, 32.57], [0.4, 1.49, 32.49], [2.52, 5.05, 32.53], [-6.74, 9.31, 32.5], [1.37, 5.82, 30.54], [-3.28, 10.98, 30.73], [-5.43, 8.47, 30.78], [-0.77, 2.41, 30.41], [-5.76, 5.44, 50.66], [-0.66, 4.53, 50.01], [1.64, 7.78, 49.94], [-3.09, 8.83, 50.52], [0.11, 8.81, 48.5], [-4.51, 4.72, 48.53], [-2.17, 8.05, 48.46], [-2.14, 5.65, 48.33], [-3.39, 8.83, 46.53], [1.39, 8.06, 46.41], [-0.99, 4.74, 46.42], [-5.61, 5.64, 46.39], [-2.22, 5.53, 44.54], [-2.14, 8.08, 44.46], [-4.5, 4.77, 44.46], [0.24, 8.99, 44.38], [-5.72, 5.55, 42.55], [-0.95, 4.78, 42.48], [1.38, 8.11, 42.47], [-3.27, 9.01, 42.39], [0.16, 8.89, 40.57], [-4.46, 4.8, 40.49], [-2.13, 8.13, 40.49], [-2.08, 5.72, 40.41], [-3.35, 8.92, 38.58], [1.43, 8.14, 38.5], [-0.94, 4.83, 38.5], [-5.58, 5.74, 38.42], [-2.16, 5.62, 36.6], [-2.08, 8.17, 36.52], [-4.44, 4.85, 36.52], [0.3, 9.08, 36.44], [-5.69, 5.67, 34.62], [-0.88, 4.76, 34.6], [1.46, 8.23, 34.55], [-3.19, 9.09, 34.45], [0.24, 9.01, 32.68], [-4.52, 4.94, 32.5], [-1.96, 8.04, 32.67], [-2.07, 5.66, 32.6], [-3.01, 8.48, 30.68], [1.37, 8.53, 30.48], [-1.05, 4.94, 30.6], [-5.93, 6.1, 30.65]], "relaxed_positions_A": [[-2.35, 9.98, 7.14], [-4.69, 8.17, 7.12], [-2.35, 6.6, 6.94], [-4.69, 6.66, 9.46], [-7.04, 5.0, 9.5], [-4.69, 9.98, 9.47], [-2.35, 9.96, 11.86], [-4.69, 8.3, 11.86], [-2.35, 6.64, 11.86], [-4.69, 6.64, 14.2], [-7.04, 4.98, 14.2], [-4.69, 9.96, 14.2], [-2.35, 9.96, 16.55], [-4.69, 8.3, 16.55], [-2.35, 6.64, 16.55], [-4.69, 6.64, 18.9], [-2.35, 11.62, 18.9], [-4.69, 9.96, 18.9], [-2.35, 9.96, 21.25], [-4.69, 8.3, 21.25], [-2.35, 6.64, 21.25], [-4.69, 6.64, 23.59], [-7.04, 4.98, 23.59], [-4.69, 9.96, 23.59], [-2.34, 10.0, 26.01], [-4.67, 8.3, 25.97], [-2.34, 6.65, 25.91], [-4.3, 6.82, 28.53], [-6.86, 5.12, 28.26], [-5.0, 9.99, 28.35], [2.34, 3.34, 7.14], [-0.0, 1.53, 7.12], [-7.04, 6.6, 6.94], [0.0, 0.02, 9.46], [2.35, 5.0, 9.5], [-0.0, 3.35, 9.47], [2.35, 3.32, 11.86], [0.0, 1.66, 11.86], [-7.04, 6.64, 11.86], [0.0, 0.0, 14.2], [2.35, 4.98, 14.2], [0.0, 3.32, 14.2], [2.35, 3.32, 16.55], [0.0, 1.66, 16.55], [-7.04, 6.64, 16.55], [0.0, 0.0, 18.9], [2.35, 4.98, 18.9], [0.0, 3.32, 18.9], [2.35, 3.32, 21.25], [0.0, 1.66, 21.25], [-7.04, 6.64, 21.25], [0.0, 0.0, 23.59], [2.35, 4.98, 23.59], [0.0, 3.32, 23.59], [-7.04, 9.94, 25.89], [-0.0, 1.56, 25.95], [-7.01, 6.67, 25.99], [-0.08, 0.1, 28.46], [2.27, 5.05, 28.24], [0.03, 3.39, 28.01], [-2.35, 3.34, 7.14], [-0.0, 8.17, 7.12], [2.35, 6.6, 6.94], [0.0, 6.66, 9.46], [-2.35, 5.0, 9.5], [-4.69, 3.35, 9.47], [-2.35, 3.32, 11.86], [0.0, 8.3, 11.86], [2.35, 6.64, 11.86], [0.0, 6.64, 14.2], [-2.35, 4.98, 14.2], [-4.69, 3.32, 14.2], [-2.35, 3.32, 16.55], [0.0, 8.3, 16.55], [2.35, 6.64, 16.55], [0.0, 6.64, 18.9], [-2.35, 4.98, 18.9], [0.0, 9.96, 18.9], [-2.35, 3.32, 21.25], [0.0, 8.3, 21.25], [2.35, 6.64, 21.25], [0.0, 6.64, 23.59], [-2.35, 4.98, 23.59], [-4.69, 3.32, 23.59], [-2.35, 3.28, 25.87], [-0.02, 8.33, 25.89], [2.32, 6.64, 25.94], [-0.07, 6.75, 28.26], [-2.25, 4.97, 28.2], [-4.58, 3.38, 28.24], [-1.07, 2.12, 50.64], [-5.37, 7.84, 49.99], [-3.06, 11.09, 49.92], [1.59, 5.5, 50.5], [-4.6, 12.12, 48.47], [0.17, 1.39, 48.51], [2.51, 4.72, 48.44], [-6.85, 8.96, 48.31], [1.29, 5.51, 46.51], [-3.31, 11.38, 46.39], [-5.69, 8.05, 46.39], [-0.92, 2.31, 46.37], [-6.92, 8.84, 44.51], [2.54, 4.75, 44.44], [0.18, 1.44, 44.43], [-4.47, 12.3, 44.35], [-1.04, 2.23, 42.53], [-5.66, 8.09, 42.45], [-3.33, 11.42, 42.45], [1.41, 5.69, 42.37], [-4.55, 12.21, 40.54], [0.22, 1.48, 40.46], [2.56, 4.8, 40.46], [-6.78, 9.03, 40.38], [1.34, 5.59, 38.56], [-3.28, 11.46, 38.48], [-5.64, 8.14, 38.48], [-0.9, 2.41, 38.4], [-6.86, 8.93, 36.57], [2.6, 4.84, 36.49], [0.24, 1.53, 36.49], [-4.41, 12.39, 36.41], [-0.92, 2.22, 34.53], [-5.6, 8.21, 34.49], [-3.28, 11.49, 34.5], [1.43, 5.82, 34.45], [-4.53, 12.22, 32.55], [0.37, 1.49, 32.42], [2.51, 5.05, 32.49], [-6.77, 9.3, 32.47], [1.35, 5.8, 30.49], [-3.29, 11.01, 30.67], [-5.45, 8.49, 30.72], [-0.8, 2.38, 30.31], [-5.77, 5.44, 50.64], [-0.68, 4.52, 49.99], [1.63, 7.77, 49.92], [-3.11, 8.82, 50.5], [0.1, 8.8, 48.47], [-4.52, 4.71, 48.51], [-2.18, 8.04, 48.44], [-2.15, 5.64, 48.31], [-3.4, 8.82, 46.51], [1.38, 8.06, 46.39], [-1.0, 4.73, 46.39], [-5.62, 5.63, 46.37], [-2.23, 5.52, 44.51], [-2.15, 8.07, 44.44], [-4.52, 4.76, 44.43], [0.22, 8.99, 44.35], [-5.73, 5.55, 42.53], [-0.96, 4.77, 42.45], [1.37, 8.1, 42.45], [-3.28, 9.01, 42.37], [0.15, 8.89, 40.54], [-4.47, 4.8, 40.46], [-2.14, 8.12, 40.46], [-2.09, 5.71, 40.38], [-3.36, 8.91, 38.56], [1.41, 8.14, 38.48], [-0.95, 4.82, 38.48], [-5.6, 5.73, 38.4], [-2.17, 5.61, 36.57], [-2.09, 8.16, 36.49], [-4.45, 4.85, 36.49], [0.29, 9.07, 36.41], [-5.7, 5.66, 34.58], [-0.89, 4.75, 34.56], [1.46, 8.22, 34.53], [-3.21, 9.08, 34.42], [0.23, 9.0, 32.66], [-4.53, 4.92, 32.45], [-1.97, 8.04, 32.63], [-2.08, 5.66, 32.56], [-3.03, 8.49, 30.65], [1.35, 8.48, 30.45], [-1.09, 4.95, 30.52], [-5.93, 6.08, 30.6]], "largest_force_eV_per_A": 0.018}, "notes_on_the_results": {"warnings": ["r²SCAN all but closes HoAuSn's gap, so its edges are less sure."]}, "run_times": ["structure search with the learned potential PET-MAD and D3 (178 atoms): 419 s on 16 vCPUs (Intel Xeon).", "r²SCAN+rVV10 potentials and edges of a bulk crystal in our DFT code, 2 runs (3 to 4 atoms): 5 s each on 16 vCPUs (AMD EPYC).", "HSE06 band edges of a bulk crystal in our DFT code (3 atoms): 20 s on 16 vCPUs (AMD EPYC).", "HSE06 band edges of a bulk crystal in our DFT code (4 atoms): 8 s on 16 vCPUs (AMD EPYC).", "r²SCAN+rVV10 relaxation of a slab in our DFT code, 3 runs (88 to 178 atoms): 56 to 1,094 s each on 16 vCPUs (AMD EPYC, Intel Xeon).", "r²SCAN+rVV10 single point of a slab in our DFT code, 3 runs (88 to 178 atoms): 47 to 333 s each on 16 vCPUs (AMD EPYC)."]}